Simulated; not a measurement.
{"formula": "Zr3Ru4Zn", "space_group": "R-3m", "property": "Bader charges", "method": {"name": "r²SCAN, with Bader's analysis of the density", "program": "our DFT code", "known_error": "In our tests on over 100 crystals, our DFT code's and VASP's mean charges of an element differed by 0.01 e in the median, and by about 0.3 e at most, in perchlorates, where our DFT code's match a calculation with all the electrons."}, "notes": ["Sites are numbered by element in the order of the structure's list, and are given only where an element's atoms differ by 0.05 e or more.", "A Bader charge is not an oxidation state: in a salt it's usually smaller, and in an alloy it also counts how the atoms share the space.", "Our own script averages the atoms' charges, and gives any maximum of the density on a bond between two like atoms of a non-metal or metalloid to those atoms.", "Electrons between the atoms, as in an electride, count as an atom's unless the density has a maximum there."], "values": {"mean_charges_e": {"Zr": 1.55, "Ru": -1.2, "Zn": 0.14}, "charges_of_unlike_sites_e": {"Ru1": -1.15, "Ru2": -1.25}, "mean_basin_volumes_Å3": {"Zr": 12.6, "Ru": 19.9, "Zn": 12.8}}, "structure": {"cell": {"a": 4.537, "c": 21.919}, "sites": [["Zr", "3a", 0, 0, 0], ["Zr", "6c", 0, 0, 0.2428], ["Ru", "6c", 0, 0, 0.1221], ["Ru", "6c", 0, 0, 0.3756], ["Zn", "3b", 0, 0, 0.5]], "relaxed_in": "r²SCAN", "starting_structure": "a guess, made by putting other elements into another crystal's structure, and relaxing or resizing it with learned potentials"}, "ground_state": {"method": "r²SCAN", "program": "our DFT code", "energy_above_hull_meV_per_atom": 2, "magnetic_order": "none"}, "run_times": {"this_property": ["Our DFT code, r²SCAN single point with Bader charges (8 atoms, 864 k-points): 28 s on 4 vCPUs (AMD EPYC)."]}}